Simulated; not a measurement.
{"series": "Adsorption of the compounds MCl4 on Cu(100), with half a layer of Cl in fourfold hollows (c(2×2))", "what_changes": "the central atom M", "about": "These values are gathered from the members' own records, and the series may have further members that aren't given here. A pair of members is compared in the methods that have both. The methods disagree on it if two put it in opposite orders, each by more than any stated margin, and it's otherwise too close to tell if one is within that margin. Signs are counted likewise. A percentage is null where the mean size is within the margin. Agreement between methods doesn't show that they're right.", "quantities": [{"quantity": "adsorption energy, in eV", "methods_and_checks": ["Plane-wave PAW DFT, with one adsorbate in a periodic slab's cell. A learned potential proposed the poses, r²SCAN+rVV10 relaxed the best, and the other functionals took its lowest structure, which they relaxed again on metals and left as it was elsewhere, so another form may be lower in them. Each value is for the lowest structure found in which the adsorbate stays whole, counted from the clean slab and the free adsorbate, and is negative for binding. A member that reacted in every start, or in effect in its lowest structure, is missing. Reactions weren't searched for and no barrier was calculated, so a member with no remark on a lower product may be only metastable too. Members can also differ in their cell, as each one's coverage shows, and unlike surfaces in their slab's thickness and in how fully they're ended."], "members": [{"member": "SiCl4", "note": "1.0 per nm²; no bond to the surface; its class is unchecked against measurements", "r²SCAN+rVV10": -0.37, "rev-vdW-DF2": -0.33, "vdW-DF2": -0.36}, {"member": "ZrCl4", "note": "1.0 per nm²; Zr partly bonded to the surface's Cl at 3.44 Å; its class is unchecked against measurements", "r²SCAN+rVV10": -0.46, "rev-vdW-DF2": -0.39, "vdW-DF2": -0.44}, {"member": "HfCl4", "note": "1.0 per nm²; no bond to the surface; its class is unchecked against measurements", "r²SCAN+rVV10": -0.45, "rev-vdW-DF2": -0.38, "vdW-DF2": -0.43}], "agreement": {"margin": 0.05, "all methods": {"on_each_member's_sign": {"agree": 3, "disagree": 0}, "on_each_pair's_order": {"agree": 1, "disagree": 0, "too_close_to_tell": 2}}, "rev-vdW-DF2 against r²SCAN+rVV10": {"on_each_member's_sign": {"agree": 3, "disagree": 0}, "on_each_pair's_order": {"agree": 1, "disagree": 0, "too_close_to_tell": 2}, "mean_difference": 0.06, "mean_absolute_difference_as_percent_of_the_mean_size": 14.1, "mean_absolute_difference_in_changes_between_members_as_percent_of_their_mean_size": 33.3}, "vdW-DF2 against r²SCAN+rVV10": {"on_each_member's_sign": {"agree": 3, "disagree": 0}, "on_each_pair's_order": {"agree": 2, "disagree": 0, "too_close_to_tell": 1}, "mean_difference": 0.0167, "mean_absolute_difference_as_percent_of_the_mean_size": 3.9, "mean_absolute_difference_in_changes_between_members_as_percent_of_their_mean_size": 11.1}}}]}